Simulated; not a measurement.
{"series": "Pairs of a vacancy of Sc with a defect on a site of Sc in bixbyite Sc2O3, at the charge 0", "what_changes": "the partner", "about": "These values are gathered from the members' own records, and the series may have further members that aren't given here. A pair of members is compared in the methods that have both. The methods disagree on it if two put it in opposite orders, each by more than any stated margin, and it's otherwise too close to tell if one is within that margin. Signs are counted likewise. A percentage is null where the mean size is within the margin. Agreement between methods doesn't show that they're right.", "quantities": [{"quantity": "the relaxation volume, in Å³", "methods_and_checks": ["Plane-wave PAW DFT, from supercells' stresses, with each method on its own lattice. Against measurements, and as a share of their mean size, HSE06 missed the volumes of 12 dopants in Si, Ge, GaAs and diamond by 20% on average, the pressure shifts of 16 levels in Si, Ge, GaAs and InP by 19%, and the traceless dipoles of 6 defects in Si and diamond by 26%, with every clear sign right. Most of those levels' shifts are largely the band's own. No other host was checked, and so no oxide or nitride."], "members": [{"member": "Al on a site of Sc", "HSE06": -4.2, "DD-r²SCAN": -4.9, "r²SCAN": -5.0}, {"member": "Mg on a site of Sc", "HSE06": 2.5, "DD-r²SCAN": 1.8, "r²SCAN": 1.4}], "agreement": {"margin": 0.7, "all methods": {"on_each_member's_sign": {"agree": 2, "disagree": 0}, "on_each_pair's_order": {"agree": 1, "disagree": 0}}, "DD-r²SCAN against HSE06": {"on_each_member's_sign": {"agree": 2, "disagree": 0}, "on_each_pair's_order": {"agree": 1, "disagree": 0}, "mean_difference": -0.7, "mean_absolute_difference_as_percent_of_the_mean_size": 20.9, "mean_absolute_difference_in_changes_between_members_as_percent_of_their_mean_size": 0.0}, "r²SCAN against HSE06": {"on_each_member's_sign": {"agree": 2, "disagree": 0}, "on_each_pair's_order": {"agree": 1, "disagree": 0}, "mean_difference": -0.95, "mean_absolute_difference_as_percent_of_the_mean_size": 28.4, "mean_absolute_difference_in_changes_between_members_as_percent_of_their_mean_size": 4.5}}}]}